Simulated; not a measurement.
{"series": "Local modes of Cd_Ga–Si_Ga(0) across hosts", "what_changes": "the host", "about": "These values are gathered from the members' own records, and the series may have further members that aren't given here. A pair of members is compared in the methods that have both. The methods disagree on it if two put it in opposite orders, each by more than any stated margin, and it's otherwise too close to tell if one is within that margin. Signs are counted likewise. A percentage is null where the mean size is within the margin. Agreement between methods doesn't show that they're right.", "quantities": [{"quantity": "the harmonic wavenumber of the highest local vibrational mode of the defect's light atoms and their neighbours, in cm⁻¹", "methods_and_checks": ["Plane-wave PAW DFT in VASP, by finite displacements, in cells of 64 to 224 sites. Each method relaxes the defect itself, on one fixed lattice. A mode counts as local only outside the host's phonon bands, so a defect with none may still vibrate faster than one whose mode lies in a gap between them. Another method's value is for the mode that is highest in r²SCAN, though it may not be that method's own highest. It's r²SCAN's value times their ratio, which may be from a smaller cell or fewer k-points. A small v is a vacancy. For modes of heavier atoms, r²SCAN passed a check against 45 measured lines in semiconductors, with none in an oxide. It found no mode for one. Its harmonic values of the rest were 2.0% off on average and 9% at worst, and its changes between defects in one host were 8% off, with the right sign in 269 of the 270 that were over 3%. HSE06 was about 2% off, and PBEsol and RPBE 3 to 4% too low."], "members": [{"member": "wurtzite GaN", "note": "In r²SCAN it lies 16% above the host's phonon bands. The light atom with the largest share is Si (24%), which is nearest to N at 1.73 Å and N at 1.78 Å.", "r²SCAN": 862.0, "HSE06": 864.0, "PBEsol": 837.0, "RPBE": 855.0}, {"member": "zinc-blende GaP", "note": "In r²SCAN it lies 20% above the host's phonon bands. The light atom with the largest share is Si (57%), which is nearest to P at 2.24 Å and P at 2.28 Å.", "r²SCAN": 478.0, "HSE06": 489.0, "PBEsol": 467.0, "RPBE": 480.0}], "agreement": {"margin": 10.0, "all methods": {"on_each_member's_sign": {"agree": 2, "disagree": 0}, "on_each_pair's_order": {"agree": 1, "disagree": 0}}, "HSE06 against r²SCAN": {"on_each_member's_sign": {"agree": 2, "disagree": 0}, "on_each_pair's_order": {"agree": 1, "disagree": 0}, "mean_difference": 6.5, "mean_absolute_difference_as_percent_of_the_mean_size": 1.0, "mean_absolute_difference_in_changes_between_members_as_percent_of_their_mean_size": 2.3}, "PBEsol against r²SCAN": {"on_each_member's_sign": {"agree": 2, "disagree": 0}, "on_each_pair's_order": {"agree": 1, "disagree": 0}, "mean_difference": -18.0, "mean_absolute_difference_as_percent_of_the_mean_size": 2.7, "mean_absolute_difference_in_changes_between_members_as_percent_of_their_mean_size": 3.6}, "RPBE against r²SCAN": {"on_each_member's_sign": {"agree": 2, "disagree": 0}, "on_each_pair's_order": {"agree": 1, "disagree": 0}, "mean_difference": -2.5, "mean_absolute_difference_as_percent_of_the_mean_size": 0.7, "mean_absolute_difference_in_changes_between_members_as_percent_of_their_mean_size": 2.3}}}]}